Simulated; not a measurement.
{"material": "Pm-3m Cu₃Au(100) on P4/mmm Ca₃BN₃(110)", "family": "metals on semiconductors and insulators", "design": {"substrate": "Ca3BN3", "film": "Cu3Au", "fit": 1}, "method": "One abrupt interface between two stoichiometric slabs in vacuum, at 0 K, with the film strained to the substrate. Indices are on the axes of each space group's standard setting. Each crystal was relaxed beforehand in r²SCAN+rVV10 in VASP. The learned potential PET-MAD ranked its faces and endings, and with D3 chose the arrangement, and but for magnetic metals and some other magnets set the film's thinning and inner displacements and each slab's far face, which DFT holds as they are. r²SCAN+rVV10 in our DFT code (PAW, 480 eV, dipole correction) relaxed up to 6 Å on each side of the interface, and the same atoms of each slab alone, for up to three pairs of endings. The values are those of the pair with the highest work of separation less the cost of its two cuts, which is the potential's less what the bare slabs gain in DFT. Band edges are those of the unstrained bulk crystals in HSE06, plus any spin–orbit shift from r²SCAN in VASP, lined up by the atoms' potentials in each slab's middle, and followed to the interface along any field there.", "check_against_measurements": {"summary": "The barriers were compared with published measurements on 249 pairs, whatever face was measured and with a pair's two barriers related by its measured gap, and were 0.45 eV off for electrons and 0.53 for holes (root mean square), with the largest misses on wide gaps. Their differences between two substrates under one metal beat predicting none, though for electrons only narrowly without the gaps of over 5 eV, but those between two metals on one substrate didn't: they were 0.44 eV off against 0.38, though 70% of those measured at 0.2 eV or more had the right sign. The works were compared with those of 62 pairs, mostly from liquid drops on ceramics or glass and then raised by 28% (the median by which the solid metals' calculated surface energies exceed their liquids' measured surface tensions), and were 0.76 J/m² too high on average, most of all on nitrides, SiC and diamond, and their differences were worse than predicting none (1.04 against 0.54 J/m²). The dipole is unchecked. Where two metals' barriers were calculated to differ by 0.65 eV or more, the measured difference was typically a third of that, so a ranking of metals is the calculation's, and may not hold in real contacts. The 25 electron barriers that were calculated at 0.6 eV or less, with 1.5 eV or more for holes, were 0.5 eV too low on average. About a fifth of the library was added after this comparison: most of its magnets, ordered alloys and semimetals, every crystal of over 24 atoms, and those with Pr, Nd or a noble gas. Eleven electron barriers with those metals, seven of them Cr's, were then 0.77 eV off, or 0.43 without Cr on BN, which was 2.2 eV too low. Three more were stopped unfinished.", "properties": {"electron barrier": {"bar": "missed, with an error in a change of substrate of 0.63 eV, against a bar of 0.40 and 1.31 for predicting no change", "least_change_taken_as_resolved": "0.65 eV"}, "hole barrier": {"bar": "missed, with an error in a change of substrate of 0.80 eV, against a bar of 0.40 and 1.71 for predicting no change", "least_change_taken_as_resolved": "0.8 eV"}}, "failed": {"a barrier's change between two metals on one substrate": "an error of 0.44 eV, against a bar of 0.40 and 0.38 for predicting no change", "work of separation": "an error in a change of 1.04 J/m², against a bar of 0.45 and 0.54 for predicting no change"}}, "known_limit": "Against measurements of liquid metals on crystals with a gap, this method's works of separation did worse than predicting no change. They are those of ideal, clean faces, and can be many times the measured ones, above all on diamond, SiC and nitrides.", "warnings": ["Nothing tests how far the two crystals would react in time, or whether this interface could be grown. Other faces, endings or oxygen contents can give very different values."], "substrate": {"formula": "Ca3BN3", "space_group": "P4/mmm", "lattice_lengths_A": [3.545, 3.545, 8.099], "face": "(110)", "cells_in_the_ending": 1, "outer_planes_before_relaxing": "Ca₃BN₃, Ca₃BN₃ at 2.5 Å", "on_the_relaxed_bare_face": "each element's outermost atom lies at a depth of 0.0 Å for Ca, 0.0 Å for B and 0.1 Å for N", "hse06_gap_eV": 1.29, "r2scan_rvv10_gap_without_spin_orbit_coupling_eV": 0.79, "spin_orbit_coupling_included": false, "bare_ionisation_energy_eV": 2.98, "bare_electron_affinity_eV": 1.69}, "film": {"formula": "Cu3Au", "space_group": "Pm-3m", "lattice_lengths_A": [3.726, 3.726, 3.726], "face": "(100)", "cells_in_the_ending": 1, "outer_planes_before_relaxing": "Cu₂, CuAu at 1.9 Å", "on_the_relaxed_bare_face": "each element's outermost atom lies at a depth of 0.0 Å for Cu and 1.8 Å for Au", "note": "The lattice lengths are the unstrained crystal's, and the bare levels the strained film's.", "bare_work_function_eV": 4.63}, "fit": "6 cells of Cu₃Au(100) on 2 of Ca₃BN₃(110), with [011] along [1-10], in 81.2 Å² and 222 atoms; the film is strained by +2.5% and −4.9% in the plane and +1.4% along its normal", "values": {"electron_barrier_eV": 0.46, "hole_barrier_eV": 0.83, "work_of_separation_J_per_m2": 1.49, "shortest_distance_across_A": 1.97, "interface_dipole_eV": 2.49}, "standard_errors": {}, "definitions": {"electron_barrier_eV": "The substrate's conduction edge less the Fermi level.", "hole_barrier_eV": "The Fermi level less the substrate's valence edge.", "work_of_separation_J_per_m2": "The energy to part the interface into two relaxed slabs, with the film still strained.", "shortest_distance_across_A": "The shortest distance between an atom of the substrate and one of the film.", "interface_dipole_eV": "How far joining raises the film's levels against the substrate's, from where a common vacuum level puts them."}, "search": ["the learned potential PET-MAD, with D3's dispersion, relaxed 32 placings of 2 pairs of endings, and has a work of separation of 1.73 J/m² for this one", "Ca₃BN₃ ends, before relaxing and in one cell of its face, in Ca₃BN₃, Ca₃BN₃ at 2.5 Å", "Cu₃Au ends, before relaxing and in one cell of its face, in Cu₂, CuAu at 1.9 Å"], "other_endings": ["in the same DFT with Cu₃Au ending in CuAu, Cu₂ at 1.9 Å, which ranks 0.17 J/m² behind: electron barrier 0.67 eV, hole barrier 0.62 eV, dipole +2.61 eV and work of separation 1.32 J/m², with a bare work function of 4.97 eV for Cu₃Au and Cu–N nearest across (its joined cell's furthest atom, of Cu, moved 0.67 Å)"], "bonding": "shortest distance across 1.97 Å (Cu–N, the film's atom first); contacts within 1.17 times their covalent radii and 0.7 Å of both atoms' shortest: Cu–N 7.4 per nm² at 1.97–2.35 Å, Cu–B 2.5 per nm² at 2.49 Å, Cu–Ca 9.9 per nm² at 2.72–3.41 Å", "structure": {"cell_A": [[5.013, 0.0, 0.0], [0.0, 16.198, 0.0], [0.0, 0.0, 50.4]], "symbols": "Ca Ca Ca B N N N Ca Ca Ca B N N N Ca Ca Ca B N N N Ca Ca Ca B N N N Ca Ca Ca B N N N Ca Ca Ca B N N N Ca Ca Ca B N N N Ca Ca Ca B N N N Ca Ca Ca B N N N Ca Ca Ca B N N N Ca Ca Ca B N N N Ca Ca Ca B N N N Ca Ca Ca B N N N Ca Ca Ca B N N N Ca Ca Ca B N N N Ca Ca Ca B N N N Ca Ca Ca B N N N Ca Ca Ca B N N N Cu Au Cu Cu Cu Au Cu Cu Cu Au Cu Cu Cu Au Cu Cu Cu Au Cu Cu Cu Au Cu Cu Cu Au Cu Cu Cu Au Cu Cu Cu Au Cu Cu Cu Au Cu Cu Cu Au Cu Cu Cu Au Cu Cu Cu Au Cu Cu Cu Au Cu Cu Cu Au Cu Cu Cu Au Cu Cu Cu Au Cu Cu Cu Au Cu Cu Cu Au Cu Cu Cu Au Cu Cu Cu Au Cu Cu Cu Au Cu Cu Cu Au Cu Cu Cu Au Cu Cu", "substrate_atoms": 126, "positions_from_the_learned_potential_A": [[0.0, 16.2, 7.53], [2.51, 2.19, 7.39], [2.51, 5.9, 7.39], [5.01, 4.04, 7.4], [2.5, 16.19, 7.5], [5.01, 2.69, 7.45], [0.0, 5.39, 7.46], [2.51, 16.19, 9.95], [0.0, 2.27, 9.9], [0.0, 5.83, 9.91], [2.51, 4.05, 9.91], [0.0, 16.2, 9.92], [2.5, 2.71, 9.91], [2.51, 5.39, 9.92], [0.0, 0.0, 12.42], [2.51, 2.25, 12.42], [2.51, 5.85, 12.42], [0.0, 4.05, 12.42], [2.51, 0.0, 12.42], [0.0, 2.7, 12.42], [0.0, 5.4, 12.42], [2.51, 0.0, 14.92], [0.0, 2.25, 14.92], [0.0, 5.85, 14.92], [2.51, 4.05, 14.92], [0.0, 0.0, 14.92], [2.51, 2.7, 14.92], [2.51, 5.4, 14.92], [0.0, 0.0, 17.43], [2.51, 2.25, 17.43], [2.51, 5.85, 17.43], [0.0, 4.05, 17.43], [2.51, 0.0, 17.43], [0.0, 2.7, 17.43], [0.0, 5.4, 17.43], [2.51, 0.0, 19.93], [0.0, 2.25, 19.93], [0.0, 5.85, 19.93], [2.51, 4.05, 19.93], [0.0, 0.0, 19.93], [2.51, 2.7, 19.93], [2.51, 5.4, 19.93], [0.0, 0.0, 22.44], [2.51, 2.25, 22.44], [2.51, 5.85, 22.44], [0.0, 4.05, 22.44], [2.51, 0.0, 22.44], [0.0, 2.7, 22.44], [0.0, 5.4, 22.44], [2.52, 0.0, 24.9], [0.02, 2.27, 24.93], [5.0, 5.83, 24.92], [2.51, 4.04, 24.94], [0.0, 0.0, 24.97], [2.53, 2.7, 24.95], [2.49, 5.39, 24.93], [0.01, 0.01, 27.32], [2.55, 2.27, 27.44], [2.48, 5.82, 27.4], [0.02, 4.02, 27.49], [2.5, 16.18, 27.46], [0.06, 2.67, 27.41], [4.98, 5.38, 27.38], [0.0, 8.1, 7.53], [2.51, 10.29, 7.39], [2.51, 14.0, 7.39], [5.01, 12.14, 7.4], [2.5, 8.09, 7.5], [5.01, 10.79, 7.45], [0.0, 13.49, 7.46], [2.51, 8.1, 9.95], [0.0, 10.37, 9.9], [0.0, 13.92, 9.91], [2.51, 12.15, 9.91], [0.0, 8.1, 9.92], [2.5, 10.8, 9.91], [2.51, 13.49, 9.92], [0.0, 8.1, 12.42], [2.51, 10.35, 12.42], [2.51, 13.95, 12.42], [0.0, 12.15, 12.42], [2.51, 8.1, 12.42], [0.0, 10.8, 12.42], [0.0, 13.49, 12.42], [2.51, 8.1, 14.92], [0.0, 10.35, 14.92], [0.0, 13.95, 14.92], [2.51, 12.15, 14.92], [0.0, 8.1, 14.92], [2.51, 10.8, 14.92], [2.51, 13.49, 14.92], [0.0, 8.1, 17.43], [2.51, 10.35, 17.43], [2.51, 13.95, 17.43], [0.0, 12.15, 17.43], [2.51, 8.1, 17.43], [0.0, 10.8, 17.43], [0.0, 13.49, 17.43], [2.51, 8.1, 19.93], [0.0, 10.35, 19.93], [0.0, 13.95, 19.93], [2.51, 12.15, 19.93], [0.0, 8.1, 19.93], [2.51, 10.8, 19.93], [2.51, 13.49, 19.93], [0.0, 8.1, 22.44], [2.51, 10.35, 22.44], [2.51, 13.95, 22.44], [0.0, 12.15, 22.44], [2.51, 8.1, 22.44], [0.0, 10.8, 22.44], [0.0, 13.49, 22.44], [2.5, 8.1, 24.9], [4.99, 10.37, 24.93], [0.02, 13.93, 24.92], [2.5, 12.14, 24.94], [5.01, 8.1, 24.97], [2.48, 10.8, 24.95], [2.52, 13.49, 24.93], [5.0, 8.11, 27.32], [2.46, 10.36, 27.44], [2.54, 13.92, 27.41], [4.99, 12.12, 27.5], [2.52, 8.08, 27.46], [4.95, 10.77, 27.41], [0.04, 13.48, 27.38], [1.26, 9.1, 42.86], [3.76, 9.1, 43.01], [0.0, 7.75, 41.11], [0.0, 10.45, 41.11], [1.26, 9.1, 39.24], [3.76, 9.1, 39.23], [0.0, 7.75, 37.36], [0.0, 10.45, 37.36], [1.25, 9.1, 35.47], [3.76, 9.1, 35.47], [4.99, 7.66, 33.58], [4.95, 10.49, 33.63], [1.22, 9.1, 32.06], [3.73, 9.09, 31.7], [0.36, 8.12, 30.05], [4.64, 10.72, 29.58], [1.26, 14.5, 42.86], [3.76, 14.5, 43.01], [0.0, 13.15, 41.11], [0.0, 15.85, 41.11], [1.26, 14.5, 39.24], [3.76, 14.5, 39.23], [0.0, 13.15, 37.36], [0.0, 15.85, 37.36], [1.25, 14.5, 35.47], [3.76, 14.5, 35.47], [4.91, 13.18, 33.59], [0.02, 15.76, 33.58], [1.19, 14.56, 31.5], [3.68, 14.43, 31.56], [0.1, 13.6, 29.46], [4.66, 0.02, 30.04], [3.76, 11.8, 42.86], [1.26, 11.8, 43.01], [2.51, 10.45, 41.11], [2.51, 13.15, 41.11], [3.76, 11.8, 39.24], [1.25, 11.8, 39.23], [2.51, 10.45, 37.36], [2.51, 13.15, 37.36], [3.76, 11.8, 35.47], [1.25, 11.8, 35.47], [2.46, 10.48, 33.64], [2.4, 13.19, 33.54], [3.57, 11.72, 31.85], [1.0, 11.91, 31.65], [2.1, 10.26, 30.13], [2.66, 12.71, 29.89], [1.26, 3.7, 42.86], [3.76, 3.7, 43.01], [0.0, 2.35, 41.11], [0.0, 5.05, 41.11], [1.26, 3.7, 39.24], [3.76, 3.7, 39.23], [0.0, 2.35, 37.36], [0.0, 5.05, 37.36], [1.25, 3.7, 35.47], [3.76, 3.7, 35.47], [0.06, 2.39, 33.62], [0.1, 5.07, 33.59], [1.45, 3.62, 31.85], [4.01, 3.82, 31.64], [0.37, 2.6, 29.58], [4.9, 5.51, 29.46], [3.76, 1.0, 42.86], [1.26, 1.0, 43.01], [2.51, 15.85, 41.11], [2.51, 2.35, 41.11], [3.76, 1.0, 39.24], [1.25, 1.0, 39.23], [2.51, 15.85, 37.36], [2.51, 2.35, 37.36], [3.76, 1.0, 35.47], [1.25, 1.0, 35.47], [2.49, 15.77, 33.57], [2.55, 2.37, 33.64], [3.79, 1.01, 32.06], [1.29, 0.99, 31.7], [2.23, 16.06, 29.41], [2.9, 2.17, 30.13], [3.76, 6.4, 42.86], [1.26, 6.4, 43.01], [2.51, 5.05, 41.11], [2.51, 7.75, 41.11], [3.76, 6.4, 39.24], [1.25, 6.4, 39.23], [2.51, 5.05, 37.36], [2.51, 7.75, 37.36], [3.76, 6.4, 35.47], [1.25, 6.4, 35.47], [2.62, 5.09, 33.54], [2.52, 7.67, 33.57], [3.82, 6.47, 31.49], [1.33, 6.34, 31.56], [2.34, 4.62, 29.89], [2.78, 7.96, 29.41]], "relaxed_positions_A": [[0.0, 16.2, 7.53], [2.51, 2.19, 7.39], [2.51, 5.9, 7.39], [5.01, 4.04, 7.4], [2.5, 16.19, 7.5], [5.01, 2.69, 7.45], [0.0, 5.39, 7.46], [2.51, 16.19, 9.95], [0.0, 2.27, 9.9], [0.0, 5.83, 9.91], [2.51, 4.05, 9.91], [0.0, 16.2, 9.92], [2.5, 2.71, 9.91], [2.51, 5.39, 9.92], [0.0, 0.0, 12.42], [2.51, 2.25, 12.42], [2.51, 5.85, 12.42], [0.0, 4.05, 12.42], [2.51, 0.0, 12.42], [0.0, 2.7, 12.42], [0.0, 5.4, 12.42], [2.51, 0.0, 14.92], [0.0, 2.25, 14.92], [0.0, 5.85, 14.92], [2.51, 4.05, 14.92], [0.0, 0.0, 14.92], [2.51, 2.7, 14.92], [2.51, 5.4, 14.92], [0.0, 0.0, 17.43], [2.51, 2.25, 17.43], [2.51, 5.85, 17.43], [0.0, 4.05, 17.43], [2.51, 0.0, 17.43], [0.0, 2.7, 17.43], [0.0, 5.4, 17.43], [2.51, 0.0, 19.93], [0.0, 2.25, 19.93], [0.0, 5.85, 19.93], [2.51, 4.05, 19.93], [0.0, 0.0, 19.93], [2.51, 2.7, 19.93], [2.51, 5.4, 19.93], [0.0, 0.0, 22.44], [2.51, 2.25, 22.44], [2.51, 5.85, 22.44], [0.0, 4.05, 22.44], [2.51, 0.0, 22.44], [0.0, 2.7, 22.44], [0.0, 5.4, 22.44], [2.51, -0.01, 24.93], [0.02, 2.27, 24.93], [5.0, 5.83, 24.95], [2.51, 4.05, 24.92], [-0.0, -0.0, 24.95], [2.53, 2.7, 24.91], [2.49, 5.4, 24.92], [-0.0, 0.02, 27.34], [2.54, 2.29, 27.45], [2.48, 5.82, 27.46], [0.01, 4.02, 27.45], [2.48, 16.18, 27.43], [0.05, 2.67, 27.35], [4.97, 5.38, 27.37], [0.0, 8.1, 7.53], [2.51, 10.29, 7.39], [2.51, 14.0, 7.39], [5.01, 12.14, 7.4], [2.5, 8.09, 7.5], [5.01, 10.79, 7.45], [0.0, 13.49, 7.46], [2.51, 8.1, 9.95], [0.0, 10.37, 9.9], [0.0, 13.92, 9.91], [2.51, 12.15, 9.91], [0.0, 8.1, 9.92], [2.5, 10.8, 9.91], [2.51, 13.49, 9.92], [0.0, 8.1, 12.42], [2.51, 10.35, 12.42], [2.51, 13.95, 12.42], [0.0, 12.15, 12.42], [2.51, 8.1, 12.42], [0.0, 10.8, 12.42], [0.0, 13.49, 12.42], [2.51, 8.1, 14.92], [0.0, 10.35, 14.92], [0.0, 13.95, 14.92], [2.51, 12.15, 14.92], [0.0, 8.1, 14.92], [2.51, 10.8, 14.92], [2.51, 13.49, 14.92], [0.0, 8.1, 17.43], [2.51, 10.35, 17.43], [2.51, 13.95, 17.43], [0.0, 12.15, 17.43], [2.51, 8.1, 17.43], [0.0, 10.8, 17.43], [0.0, 13.49, 17.43], [2.51, 8.1, 19.93], [0.0, 10.35, 19.93], [0.0, 13.95, 19.93], [2.51, 12.15, 19.93], [0.0, 8.1, 19.93], [2.51, 10.8, 19.93], [2.51, 13.49, 19.93], [0.0, 8.1, 22.44], [2.51, 10.35, 22.44], [2.51, 13.95, 22.44], [0.0, 12.15, 22.44], [2.51, 8.1, 22.44], [0.0, 10.8, 22.44], [0.0, 13.49, 22.44], [2.5, 8.09, 24.93], [5.0, 10.36, 24.93], [0.01, 13.93, 24.95], [2.5, 12.15, 24.92], [5.02, 8.1, 24.95], [2.49, 10.8, 24.91], [2.52, 13.5, 24.92], [5.02, 8.12, 27.34], [2.47, 10.38, 27.45], [2.53, 13.92, 27.46], [5.0, 12.12, 27.45], [2.53, 8.08, 27.43], [4.96, 10.77, 27.35], [0.04, 13.48, 27.37], [1.26, 9.1, 42.89], [3.76, 9.1, 43.04], [0.0, 7.76, 41.15], [0.0, 10.45, 41.15], [1.25, 9.1, 39.27], [3.76, 9.1, 39.26], [-0.0, 7.75, 37.39], [-0.0, 10.45, 37.39], [1.25, 9.1, 35.5], [3.76, 9.1, 35.5], [4.97, 7.66, 33.6], [4.95, 10.49, 33.65], [1.2, 9.12, 32.05], [3.7, 9.1, 31.71], [0.34, 8.12, 30.06], [4.62, 10.73, 29.67], [1.26, 14.5, 42.89], [3.76, 14.5, 43.04], [0.0, 13.16, 41.15], [0.0, 15.85, 41.15], [1.25, 14.5, 39.27], [3.76, 14.5, 39.26], [-0.0, 13.15, 37.39], [-0.0, 15.85, 37.39], [1.25, 14.5, 35.5], [3.76, 14.5, 35.5], [4.92, 13.18, 33.63], [0.04, 15.76, 33.6], [1.25, 14.6, 31.4], [3.74, 14.42, 31.6], [0.08, 13.57, 29.47], [4.68, 0.02, 30.06], [3.76, 11.8, 42.89], [1.26, 11.8, 43.04], [2.51, 10.46, 41.15], [2.51, 13.15, 41.15], [3.76, 11.8, 39.27], [1.25, 11.8, 39.26], [2.51, 10.45, 37.39], [2.51, 13.15, 37.39], [3.76, 11.8, 35.5], [1.25, 11.8, 35.5], [2.45, 10.47, 33.67], [2.4, 13.21, 33.58], [3.56, 11.71, 31.9], [1.0, 11.96, 31.67], [2.09, 10.3, 30.14], [2.69, 12.71, 29.93], [1.26, 3.71, 42.89], [3.76, 3.7, 43.04], [0.0, 2.36, 41.15], [0.0, 5.05, 41.15], [1.25, 3.71, 39.27], [3.76, 3.71, 39.26], [-0.0, 2.36, 37.39], [-0.0, 5.06, 37.39], [1.25, 3.71, 35.5], [3.76, 3.71, 35.5], [0.06, 2.39, 33.65], [0.1, 5.08, 33.63], [1.45, 3.61, 31.9], [4.01, 3.86, 31.67], [0.39, 2.63, 29.67], [4.93, 5.47, 29.47], [3.76, 1.01, 42.89], [1.26, 1.01, 43.04], [2.51, 15.86, 41.15], [2.51, 2.36, 41.15], [3.76, 1.01, 39.27], [1.25, 1.01, 39.26], [2.51, 15.85, 37.39], [2.51, 2.36, 37.39], [3.76, 1.01, 35.5], [1.25, 1.01, 35.5], [2.51, 15.78, 33.59], [2.56, 2.37, 33.67], [3.81, 1.02, 32.05], [1.31, 1.0, 31.71], [2.24, 16.15, 29.38], [2.92, 2.21, 30.14], [3.76, 6.41, 42.89], [1.26, 6.4, 43.04], [2.51, 5.06, 41.15], [2.51, 7.75, 41.15], [3.76, 6.41, 39.27], [1.25, 6.4, 39.26], [2.51, 5.06, 37.39], [2.51, 7.75, 37.39], [3.76, 6.41, 35.5], [1.25, 6.41, 35.5], [2.61, 5.11, 33.58], [2.5, 7.68, 33.59], [3.76, 6.5, 31.4], [1.27, 6.32, 31.6], [2.32, 4.61, 29.94], [2.77, 8.05, 29.38]], "largest_force_eV_per_A": 0.061}, "run_times": ["structure search with the learned potential PET-MAD and D3 (222 atoms): 615 s on 16 vCPUs (AMD EPYC).", "r²SCAN+rVV10 potentials and edges of a bulk crystal in our DFT code (7 atoms): 4 s on 16 vCPUs (AMD EPYC).", "HSE06 band edges of a bulk crystal in our DFT code (7 atoms): 16 s on 16 vCPUs (Intel Xeon).", "r²SCAN+rVV10 relaxation of a slab in our DFT code, 5 runs (96 to 222 atoms): 90 to 3,242 s each on 16 vCPUs (AMD EPYC, Intel Xeon).", "r²SCAN+rVV10 single point of a slab in our DFT code, 2 runs (222 atoms): 574 to 617 s each on 60 vCPUs (AMD EPYC, Intel Xeon).", "r²SCAN+rVV10 single point of a slab in our DFT code, 3 runs (96 to 126 atoms): 126 to 173 s each on 16 vCPUs (Intel Xeon)."]}